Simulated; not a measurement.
{"formula": "CaIr2GeSi", "space_group": "I4mm", "property": "Bader charges", "method": {"name": "r²SCAN, with Bader's analysis of the density", "program": "our DFT code", "known_error": "In our tests on over 100 crystals, our DFT code's and VASP's mean charges of an element differed by 0.01 e in the median, and by about 0.3 e at most, in perchlorates, where our DFT code's match a calculation with all the electrons."}, "notes": ["A Bader charge is not an oxidation state: in a salt it's usually smaller, and in an alloy it also counts how the atoms share the space.", "Our own script averages the atoms' charges, and gives any maximum of the density on a bond between two like atoms of a non-metal or metalloid to those atoms.", "Electrons between the atoms, as in an electride, count as an atom's unless the density has a maximum there.", "The values leave out spin–orbit coupling."], "structure": {"cell": {"a": 4.12, "c": 10.174}, "sites": [["Ca", "2a", 0, 0, 0], ["Ir", "4b", 0, 0.5, 0.2449], ["Ge", "2a", 0, 0, 0.3794], ["Si", "2a", 0, 0, 0.6305]], "relaxed_in": "r²SCAN", "starting_structure": "a guess, made by putting other elements into another crystal's structure, and relaxing or resizing it with learned potentials"}, "values": {"mean_charges_e": {"Ca": 1.43, "Ir": -1.25, "Ge": 0.03, "Si": 1.05}, "mean_basin_volumes_Å3": {"Ca": 12.8, "Ir": 22.2, "Ge": 17.0, "Si": 12.0}}, "ground_state": {"method": "r²SCAN", "program": "our DFT code", "energy_above_hull_meV_per_atom": 0, "magnetic_order": "none"}, "run_times": {"this_property": ["Our DFT code, r²SCAN single point with Bader charges (5 atoms, 972 k-points): 27 s on 4 vCPUs (AMD EPYC)."]}}